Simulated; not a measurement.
{"material": "Pbcn Mo₂C(010) on F-43m InP(110)", "family": "metals on semiconductors and insulators", "design": {"substrate": "InP", "film": "Mo2C", "fit": 1}, "method": "One abrupt interface between two stoichiometric slabs in vacuum, at 0 K, with the film strained to the substrate. Indices are on the axes of each space group's standard setting. Each crystal was relaxed beforehand in r²SCAN+rVV10 in VASP. The learned potential PET-MAD ranked its faces and endings, and with D3 chose the arrangement, and but for magnetic metals and some other magnets set the film's thinning and inner displacements and each slab's far face, which DFT holds as they are. r²SCAN+rVV10 in our DFT code (PAW, 480 eV, dipole correction) relaxed up to 6 Å on each side of the interface, and the same atoms of each slab alone, for up to three pairs of endings. The values are those of the pair whose joined cell has the lowest energy in that DFT, once their unlike far faces are allowed for. The joined cells have the same atoms, and what one far face costs more than another is taken from single points of the same method, on slabs as wide as one repeat of the ending, which have those far faces, as the potential relaxed them, under the same top. Band edges are those of the unstrained bulk crystals in HSE06, plus any spin–orbit shift, lined up by the atoms' potentials in each slab's middle, and followed to the interface along any field there. The spin–orbit shifts of InP are from r²SCAN in VASP.", "check_against_measurements": {"summary": "The barriers were compared with published measurements on 249 pairs, whatever face was measured and with a pair's two barriers related by its measured gap, and were 0.45 eV off for electrons and 0.53 for holes (root mean square), with the largest misses on wide gaps. Their differences between two substrates under one metal beat predicting none, though for electrons only narrowly without the gaps of over 5 eV, but those between two metals on one substrate didn't: they were 0.44 eV off against 0.38, though 70% of those measured at 0.2 eV or more had the right sign. The works were compared with those of 62 pairs, mostly from liquid drops on ceramics or glass and then raised by 28% (the median by which the solid metals' calculated surface energies exceed their liquids' measured surface tensions), and were 0.76 J/m² too high on average, most of all on nitrides, SiC and diamond, and their differences were worse than predicting none (1.04 against 0.54 J/m²). The dipole is unchecked. Where two metals' barriers were calculated to differ by 0.65 eV or more, the measured difference was typically a third of that, so a ranking of metals is the calculation's, and may not hold in real contacts. The 25 electron barriers that were calculated at 0.6 eV or less, with 1.5 eV or more for holes, were 0.5 eV too low on average. About a fifth of the library was added after this comparison: most of its magnets, ordered alloys and semimetals, every crystal of over 24 atoms, and those with Pr, Nd or a noble gas. Eleven electron barriers with those metals, seven of them Cr's, were then 0.77 eV off, or 0.43 without Cr on BN, which was 2.2 eV too low. Three more were stopped unfinished.", "properties": {"electron barrier": {"bar": "missed, with an error in a change of substrate of 0.63 eV, against a bar of 0.40 and 1.31 for predicting no change", "least_change_taken_as_resolved": "0.65 eV"}, "hole barrier": {"bar": "missed, with an error in a change of substrate of 0.80 eV, against a bar of 0.40 and 1.71 for predicting no change", "least_change_taken_as_resolved": "0.8 eV"}}, "failed": {"a barrier's change between two metals on one substrate": "an error of 0.44 eV, against a bar of 0.40 and 0.38 for predicting no change", "work of separation": "an error in a change of 1.04 J/m², against a bar of 0.45 and 0.54 for predicting no change"}}, "known_limit": "Against measurements of liquid metals on crystals with a gap, this method's works of separation did worse than predicting no change. They are those of ideal, clean faces, and can be many times the measured ones, above all on diamond, SiC and nitrides. Our DFT code often warns that a k-mesh, which is shifted off Γ, lacks the crystal's symmetry. For 107 bulk crystals with that warning, the HSE06 gaps were within 0.1 eV of VASP's. Its effect on the slabs is untested.", "warnings": ["Nothing tests how far the two crystals would react in time, or whether this interface could be grown. Other faces, endings or oxygen contents can give very different values."], "caution": "Some of these results are doubtful; see the notes after them.", "substrate": {"formula": "InP", "space_group": "F-43m", "lattice_lengths_A": [5.886, 5.886, 5.886], "face": "(110)", "cells_in_the_ending": 1, "outer_planes_before_relaxing": "InP, InP at 2.1 Å", "on_the_relaxed_bare_face": "each element's outermost atom lies at a depth of 0.0 Å for P and 0.7 Å for In", "hse06_gap_eV": 1.38, "r2scan_rvv10_gap_without_spin_orbit_coupling_eV": 1.06, "spin_orbit_coupling_included": true, "bare_ionisation_energy_eV": 5.61, "bare_electron_affinity_eV": 4.23}, "film": {"formula": "Mo2C", "space_group": "Pbcn", "lattice_lengths_A": [4.721, 6.046, 5.207], "face": "(010)", "cells_in_the_ending": 1, "outer_planes_before_relaxing": "Mo₂C, Mo₂C at 1.5 Å", "on_the_relaxed_bare_face": "each element's outermost atom lies at a depth of 0.0 Å for C and 0.3 Å for Mo", "note": "The lattice lengths are the unstrained crystal's, and the bare levels the strained film's.", "bare_work_function_eV": 4.3}, "fit": "4 cells of Mo₂C(010) on 4 of InP(110), with [10-1] along [1-1-2], in 98.0 Å² and 184 atoms; the film is strained by +4.4% and −4.5% in the plane and +0.6% along its normal", "values": {"electron_barrier_eV": 0.25, "hole_barrier_eV": 1.13, "work_of_separation_J_per_m2": 2.34, "shortest_distance_across_A": 1.84, "interface_dipole_eV": -0.18}, "standard_errors": {}, "definitions": {"electron_barrier_eV": "The substrate's conduction edge less the Fermi level.", "hole_barrier_eV": "The Fermi level less the substrate's valence edge.", "work_of_separation_J_per_m2": "The energy to part the interface into two relaxed slabs, with the film still strained.", "shortest_distance_across_A": "The shortest distance between an atom of the substrate and one of the film.", "interface_dipole_eV": "How far joining raises the film's levels against the substrate's, from where a common vacuum level puts them."}, "search": ["the learned potential PET-MAD, with D3's dispersion, relaxed 32 placings of 2 pairs of endings, and has a work of separation of 2.30 J/m² for this one", "InP ends, before relaxing and in one cell of its face, in InP, InP at 2.1 Å", "Mo₂C ends, before relaxing and in one cell of its face, in Mo₂C, Mo₂C at 1.5 Å"], "other_endings": ["in the same DFT with Mo₂C ending in another arrangement of the same planes, which ranks 0.16 J/m² behind: electron barrier 0.55 eV, hole barrier 0.83 eV, dipole −0.27 eV and work of separation 2.45 J/m², with a bare work function of 4.51 eV for Mo₂C and C–In nearest across (its joined cell's furthest atom, of P, moved 1.12 Å; less sure, for the start of a reaction or of mixing)"], "bonding": "shortest distance across 1.84 Å (C–P, the film's atom first); contacts within 1.17 times their covalent radii and 0.7 Å of both atoms' shortest: C–P 2.0 per nm² at 1.84–1.90 Å, C–In 2.0 per nm² at 2.25–2.30 Å, Mo–P 7.1 per nm² at 2.41–2.99 Å, Mo–In 9.2 per nm² at 2.76–3.23 Å", "structure": {"cell_A": [[4.162, 5.886, 0.0], [-12.486, 5.886, 0.0], [0.0, 0.0, 48.0]], "symbols": "In P In P In P In P In P In P In P In P In P In P In P In P In P In P In P In P In P In P In P In P In P In P In P In P In P In P In P In P In P In P In P In P In P In P In P In P In P In P In P In P In P In P In P In P C Mo Mo Mo Mo C C Mo Mo Mo Mo C C Mo Mo Mo Mo C C Mo Mo Mo Mo C C Mo Mo Mo Mo C C Mo Mo Mo Mo C C Mo Mo Mo Mo C C Mo Mo Mo Mo C C Mo Mo Mo Mo C C Mo Mo Mo Mo C C Mo Mo Mo Mo C C Mo Mo Mo Mo C C Mo Mo Mo Mo C C Mo Mo Mo Mo C C Mo Mo Mo Mo C C Mo Mo Mo Mo C", "substrate_atoms": 88, "positions_from_the_learned_potential_A": [[-8.33, 5.47, 7.87], [-6.24, 10.12, 7.21], [-6.24, 8.82, 9.43], [-8.32, 7.35, 9.53], [-8.32, 5.87, 11.62], [-6.24, 10.27, 11.56], [-6.24, 8.83, 13.67], [-8.32, 7.36, 13.67], [-8.32, 5.89, 15.75], [-6.24, 10.3, 15.75], [-6.24, 8.83, 17.83], [-8.32, 7.36, 17.83], [-8.32, 5.89, 19.91], [-6.24, 10.3, 19.91], [-6.24, 8.83, 21.99], [-8.32, 7.36, 21.99], [-8.34, 5.85, 24.04], [-6.25, 10.28, 24.12], [-6.31, 8.87, 26.25], [-8.38, 7.31, 26.13], [-7.87, 6.58, 28.47], [-6.47, 9.5, 28.78], [-4.16, 5.47, 7.87], [-6.24, 4.23, 7.21], [-2.08, 8.82, 9.43], [-4.16, 7.35, 9.53], [-4.16, 5.87, 11.62], [-6.24, 4.38, 11.56], [-2.08, 8.83, 13.67], [-4.16, 7.36, 13.67], [-4.16, 5.89, 15.75], [-6.24, 4.41, 15.75], [-2.08, 8.83, 17.83], [-4.16, 7.36, 17.83], [-4.16, 5.89, 19.91], [-6.24, 4.41, 19.91], [-2.08, 8.83, 21.99], [-4.16, 7.36, 21.99], [-4.15, 5.91, 24.06], [-6.23, 4.45, 24.06], [-6.22, 2.97, 26.1], [-4.17, 7.44, 26.09], [-3.89, 5.82, 28.01], [-5.78, 4.08, 28.33], [-8.33, 11.35, 7.87], [2.08, 4.23, 7.21], [-10.4, 8.82, 9.43], [0.0, 1.47, 9.53], [-8.32, 11.75, 11.62], [2.08, 4.38, 11.56], [-10.41, 8.83, 13.67], [0.0, 1.47, 13.67], [0.0, 0.0, 15.75], [2.08, 4.41, 15.75], [-10.41, 8.83, 17.83], [0.0, 1.47, 17.83], [0.0, 0.0, 19.91], [2.08, 4.41, 19.91], [-10.41, 8.83, 21.99], [0.0, 1.47, 21.99], [-8.36, 11.69, 23.97], [2.07, 4.34, 24.12], [1.98, 2.83, 26.19], [-0.1, 1.44, 25.97], [3.97, 5.98, 28.06], [1.91, 4.4, 28.22], [-0.0, 5.47, 7.87], [-2.08, 4.23, 7.21], [-2.08, 2.93, 9.43], [0.0, 7.35, 9.53], [0.0, 5.87, 11.62], [-2.08, 4.38, 11.56], [-2.08, 2.94, 13.67], [0.0, 7.36, 13.67], [0.0, 5.89, 15.75], [-2.08, 4.41, 15.75], [-2.08, 2.94, 17.83], [0.0, 7.36, 17.83], [0.0, 5.89, 19.91], [-2.08, 4.41, 19.91], [-2.08, 2.94, 21.99], [0.0, 7.36, 21.99], [0.04, 5.86, 24.05], [-2.07, 4.44, 24.13], [-2.04, 3.08, 26.31], [0.08, 7.45, 26.04], [-0.15, 6.55, 28.36], [-1.79, 3.69, 28.96], [-0.8, 5.23, 40.79], [-4.77, 5.34, 40.47], [-2.04, 3.67, 40.47], [0.37, 4.3, 39.2], [-1.99, 6.17, 39.21], [-3.41, 4.5, 39.25], [-0.29, 3.02, 37.64], [-2.31, 3.66, 37.62], [-4.51, 5.34, 37.62], [-1.94, 6.07, 36.17], [0.32, 4.4, 36.18], [-2.89, 2.29, 36.13], [-0.8, 5.23, 34.62], [-4.6, 5.37, 34.6], [-2.22, 3.63, 34.62], [0.37, 4.35, 33.14], [-1.96, 6.11, 33.14], [-3.41, 4.5, 33.16], [-0.28, 3.0, 31.65], [-2.3, 3.66, 31.62], [-4.56, 5.3, 31.62], [-2.08, 5.93, 30.25], [0.33, 4.37, 30.19], [-2.81, 2.37, 29.88], [-7.05, 8.18, 40.79], [1.47, 2.39, 40.47], [-8.29, 6.61, 40.47], [-5.87, 7.25, 39.2], [-8.23, 9.11, 39.21], [-9.65, 7.44, 39.25], [-6.53, 5.97, 37.64], [-8.56, 6.6, 37.62], [-10.75, 8.29, 37.62], [-8.19, 9.02, 36.17], [-5.92, 7.34, 36.18], [-9.13, 5.23, 36.13], [-7.05, 8.18, 34.62], [1.65, 2.43, 34.6], [-8.48, 6.57, 34.59], [-5.89, 7.31, 33.14], [-8.22, 9.06, 33.16], [-9.67, 7.45, 33.12], [-6.52, 5.99, 31.57], [-8.5, 6.69, 31.56], [-10.76, 8.27, 31.51], [-8.29, 9.0, 30.27], [-5.79, 7.5, 30.28], [-9.06, 5.24, 30.06], [-6.01, 3.76, 40.79], [-5.81, 9.75, 40.47], [-3.08, 8.08, 40.47], [-4.83, 2.83, 39.2], [-7.19, 4.7, 39.21], [-4.45, 8.91, 39.25], [-1.33, 7.44, 37.64], [-3.35, 8.07, 37.62], [-5.55, 9.76, 37.62], [-7.14, 4.6, 36.17], [-4.88, 2.93, 36.18], [-3.93, 6.71, 36.13], [-6.0, 3.76, 34.62], [-5.63, 9.8, 34.59], [-3.26, 8.04, 34.6], [-4.85, 2.86, 33.14], [-7.16, 4.65, 33.16], [-4.43, 8.91, 33.15], [-1.3, 7.42, 31.54], [-3.27, 8.11, 31.58], [-5.53, 9.71, 31.58], [-7.19, 4.55, 30.28], [-4.77, 2.99, 30.25], [-3.94, 6.74, 30.08], [0.24, 0.82, 40.79], [0.43, 6.81, 40.47], [3.16, 5.14, 40.47], [-11.07, 5.77, 39.2], [-0.95, 1.75, 39.21], [1.8, 5.97, 39.25], [-7.57, 10.38, 37.64], [2.89, 5.13, 37.62], [0.7, 6.81, 37.62], [-0.9, 1.66, 36.17], [-11.12, 5.87, 36.18], [2.31, 3.76, 36.13], [0.23, 0.81, 34.62], [0.61, 6.85, 34.59], [2.97, 5.09, 34.59], [-11.09, 5.84, 33.13], [-0.98, 1.68, 33.18], [1.76, 5.97, 33.11], [-7.57, 10.39, 31.61], [2.89, 5.13, 31.57], [0.68, 6.75, 31.47], [-0.94, 1.55, 30.4], [-10.98, 5.81, 30.23], [2.3, 3.76, 29.89]], "relaxed_positions_A": [[-8.33, 5.47, 7.87], [-6.24, 10.12, 7.21], [-6.24, 8.82, 9.43], [-8.32, 7.35, 9.53], [-8.32, 5.87, 11.62], [-6.24, 10.27, 11.56], [-6.24, 8.83, 13.67], [-8.32, 7.36, 13.67], [-8.32, 5.89, 15.75], [-6.24, 10.3, 15.75], [-6.24, 8.83, 17.83], [-8.32, 7.36, 17.83], [-8.32, 5.89, 19.91], [-6.24, 10.3, 19.91], [-6.24, 8.83, 21.99], [-8.32, 7.36, 21.99], [-8.34, 5.84, 24.05], [-6.27, 10.28, 24.11], [-6.33, 8.85, 26.25], [-8.37, 7.29, 26.15], [-8.13, 6.66, 28.57], [-6.51, 9.46, 28.79], [-4.16, 5.47, 7.87], [-6.24, 4.23, 7.21], [-2.08, 8.82, 9.43], [-4.16, 7.35, 9.53], [-4.16, 5.87, 11.62], [-6.24, 4.38, 11.56], [-2.08, 8.83, 13.67], [-4.16, 7.36, 13.67], [-4.16, 5.89, 15.75], [-6.24, 4.41, 15.75], [-2.08, 8.83, 17.83], [-4.16, 7.36, 17.83], [-4.16, 5.89, 19.91], [-6.24, 4.41, 19.91], [-2.08, 8.83, 21.99], [-4.16, 7.36, 21.99], [-4.14, 5.92, 24.07], [-6.22, 4.45, 24.05], [-6.21, 2.99, 26.12], [-4.17, 7.47, 26.07], [-3.87, 5.91, 28.02], [-5.73, 4.13, 28.34], [-8.33, 11.35, 7.87], [2.08, 4.23, 7.21], [-10.4, 8.82, 9.43], [0.0, 1.47, 9.53], [-8.32, 11.75, 11.62], [2.08, 4.38, 11.56], [-10.41, 8.83, 13.67], [0.0, 1.47, 13.67], [0.0, 0.0, 15.75], [2.08, 4.41, 15.75], [-10.41, 8.83, 17.83], [0.0, 1.47, 17.83], [0.0, 0.0, 19.91], [2.08, 4.41, 19.91], [-10.41, 8.83, 21.99], [0.0, 1.47, 21.99], [-8.37, 11.7, 23.98], [2.07, 4.34, 24.11], [2.0, 2.83, 26.2], [-0.1, 1.46, 25.96], [3.94, 6.05, 28.07], [1.94, 4.37, 28.26], [-0.0, 5.47, 7.87], [-2.08, 4.23, 7.21], [-2.08, 2.93, 9.43], [0.0, 7.35, 9.53], [0.0, 5.87, 11.62], [-2.08, 4.38, 11.56], [-2.08, 2.94, 13.67], [0.0, 7.36, 13.67], [0.0, 5.89, 15.75], [-2.08, 4.41, 15.75], [-2.08, 2.94, 17.83], [0.0, 7.36, 17.83], [0.0, 5.89, 19.91], [-2.08, 4.41, 19.91], [-2.08, 2.94, 21.99], [0.0, 7.36, 21.99], [0.04, 5.86, 24.06], [-2.07, 4.44, 24.13], [-2.06, 3.08, 26.33], [0.07, 7.43, 26.07], [-0.14, 6.62, 28.42], [-1.82, 3.62, 29.02], [-0.78, 5.21, 40.85], [-4.75, 5.31, 40.52], [-2.02, 3.64, 40.53], [0.39, 4.28, 39.26], [-1.97, 6.14, 39.27], [-3.39, 4.47, 39.31], [-0.27, 3.0, 37.7], [-2.29, 3.63, 37.68], [-4.49, 5.32, 37.68], [-1.92, 6.05, 36.23], [0.34, 4.37, 36.23], [-2.87, 2.27, 36.19], [-0.79, 5.21, 34.64], [-4.56, 5.32, 34.69], [-2.23, 3.62, 34.69], [0.37, 4.33, 33.16], [-1.94, 6.1, 33.18], [-3.4, 4.49, 33.2], [-0.27, 2.99, 31.65], [-2.29, 3.63, 31.67], [-4.53, 5.31, 31.66], [-2.06, 5.89, 30.27], [0.36, 4.39, 30.23], [-2.84, 2.3, 29.94], [-7.03, 8.15, 40.85], [1.49, 2.37, 40.52], [-8.27, 6.58, 40.53], [-5.85, 7.22, 39.26], [-8.21, 9.09, 39.27], [-9.63, 7.42, 39.31], [-6.51, 5.94, 37.7], [-8.54, 6.57, 37.68], [-10.73, 8.26, 37.68], [-8.17, 8.99, 36.23], [-5.9, 7.32, 36.23], [-9.11, 5.21, 36.19], [-7.03, 8.15, 34.65], [1.67, 2.4, 34.68], [-8.47, 6.56, 34.67], [-5.87, 7.26, 33.2], [-8.2, 9.04, 33.2], [-9.65, 7.44, 33.18], [-6.53, 5.95, 31.61], [-8.52, 6.64, 31.62], [-10.76, 8.25, 31.6], [-8.27, 8.94, 30.34], [-5.82, 7.44, 30.32], [-9.06, 5.18, 30.07], [-5.99, 3.74, 40.85], [-5.79, 9.72, 40.52], [-3.06, 8.05, 40.53], [-4.81, 2.81, 39.26], [-7.17, 4.67, 39.27], [-4.43, 8.89, 39.31], [-1.31, 7.41, 37.7], [-3.34, 8.04, 37.68], [-5.53, 9.73, 37.68], [-7.13, 4.58, 36.23], [-4.86, 2.9, 36.23], [-3.91, 6.68, 36.19], [-5.99, 3.73, 34.65], [-5.59, 9.75, 34.67], [-3.27, 8.03, 34.68], [-4.82, 2.83, 33.19], [-7.15, 4.63, 33.2], [-4.41, 8.87, 33.17], [-1.29, 7.4, 31.56], [-3.26, 8.11, 31.58], [-5.52, 9.67, 31.61], [-7.18, 4.54, 30.31], [-4.79, 2.99, 30.31], [-3.94, 6.73, 30.11], [0.26, 0.79, 40.85], [0.45, 6.78, 40.52], [3.18, 5.11, 40.53], [-11.05, 5.75, 39.26], [-0.93, 1.73, 39.27], [1.82, 5.95, 39.31], [-7.55, 10.36, 37.7], [2.91, 5.1, 37.68], [0.71, 6.79, 37.68], [-0.88, 1.63, 36.23], [-11.1, 5.85, 36.23], [2.33, 3.74, 36.19], [0.25, 0.79, 34.66], [0.64, 6.81, 34.67], [2.97, 5.07, 34.66], [-11.06, 5.81, 33.19], [-0.93, 1.66, 33.21], [1.78, 5.95, 33.16], [-7.54, 10.37, 31.65], [2.91, 5.07, 31.64], [0.69, 6.73, 31.54], [-0.92, 1.55, 30.41], [-11.0, 5.79, 30.26], [2.31, 3.72, 29.95]], "largest_force_eV_per_A": 0.011}, "notes_on_the_results": {"warnings": ["The comparison with measurements ranked the pairs of endings by their works of separation less the learned potential's costs of cutting their faces, and wasn't repeated with this ranking."]}, "run_times": ["structure search with the learned potential PET-MAD and D3 (184 atoms): 301 s on 16 vCPUs (AMD EPYC).", "r²SCAN+rVV10 potentials and edges of a bulk crystal in our DFT code (2 atoms): 13 s on 16 vCPUs (Intel Xeon).", "HSE06 band edges of a bulk crystal in our DFT code (2 atoms): 19 s on 16 vCPUs (Intel Xeon).", "r²SCAN+rVV10 relaxation of a slab in our DFT code, 5 runs (88 to 184 atoms): 79 to 716 s each on 16 vCPUs (AMD EPYC, Intel Xeon).", "r²SCAN+rVV10 single point of a slab in our DFT code, 2 runs (184 atoms): 343 to 655 s each on 60 vCPUs (AMD EPYC, Intel Xeon).", "r²SCAN+rVV10 single point of a slab in our DFT code, 3 runs (88 to 96 atoms): 142 to 166 s each on 16 vCPUs (AMD EPYC, Intel Xeon).", "r²SCAN+rVV10 single points of two or three slabs that differ in their far faces, for the ranking, in our DFT code (24 to 36 atoms): 123 s on 16 vCPUs (Intel Xeon).", "HSE06 band edges of InP, at listed points and over the zone, in our DFT code (2 atoms): 7 s on 16 vCPUs (AMD EPYC)."]}